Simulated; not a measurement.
{"material": "amorphous As₁₇Ge₅Te₇₈", "family": "chalcogenide glasses", "design": {"Ge": 5, "As": 17, "Sb": 0, "Si": 0, "Ga": 0, "chalcogens": {"Te": 100}}, "nominal_atomic_percent": {"As": 17, "Ge": 5, "Te": 78.0}, "method": "One small cell of this glass, which a learned potential quenched from the melt. r²SCAN-D3 in the DFT code relaxed the atoms without spin, in a cell whose volume the potential had set, and HSE06 was run on the result. A gap lies between a cell's highest filled and lowest empty levels at Γ. The gap without tail states leaves about four orbitals per hundred atoms out of each band. The formation energy is from the elements' crystals, with no correction. The quench is many orders of magnitude faster than any real melt's, and the glass has no hydrogen or pores, so a deposited film may be denser or lighter. This composition may crystallise or unmix when it is really melted. In tests r²SCAN-D3 lowered the potential's resting cells by 20 to 75 meV/atom, so the potential's structures are approximate.", "check_against_measurements": "None of these values has been checked against measurements.", "atoms_in_the_cell": {"As": 14, "Ge": 4, "Te": 64}, "shows_crystalline_order": false, "formation_energy_ev_per_atom": 0.102, "r2scan_gap_ev": 0.28, "r2scan_gap_without_tail_states_ev": 0.961, "hse06_gap_ev": 0.471, "hse06_gap_without_tail_states_ev": 1.302, "relaxation": {"converged": true, "steps": 16, "energy_change_ev": -3.736, "largest_force_left_ev_per_angstrom": 0.05}, "structure_from_the_learned_potential": {"cubic_cell_side_angstrom": 14.169, "positions_angstrom": {"As": [[11.927, 10.171, 13.366], [5.627, 7.75, 8.066], [2.097, 4.83, 1.734], [9.62, 6.933, 13.594], [11.48, 2.28, 0.772], [0.766, 12.594, 10.256], [5.085, 0.047, 9.336], [1.504, 13.206, 6.538], [4.573, 5.958, 9.479], [12.745, 3.435, 2.554], [7.078, 6.155, 6.724], [8.953, 13.842, 3.513], [12.139, 4.087, 13.298], [11.969, 1.861, 4.315]], "Ge": [[8.026, 13.929, 7.317], [6.975, 10.98, 1.627], [9.316, 13.125, 0.009], [10.347, 8.379, 5.214]], "Te": [[6.604, 8.202, 1.775], [7.546, 7.774, 11.077], [0.161, 4.622, 10.027], [5.21, 4.894, 5.37], [3.455, 1.977, 10.202], [13.148, 11.408, 3.652], [0.545, 13.073, 0.208], [0.478, 9.797, 5.434], [1.619, 6.894, 8.162], [2.861, 10.076, 2.854], [6.996, 5.142, 10.275], [13.121, 10.242, 7.753], [4.094, 13.662, 3.704], [12.939, 2.514, 11.329], [0.506, 10.485, 13.255], [3.543, 8.333, 6.555], [2.243, 4.441, 11.856], [6.687, 11.654, 7.591], [10.381, 6.264, 1.91], [5.819, 5.139, 2.149], [8.658, 10.642, 13.713], [5.66, 12.999, 11.616], [9.367, 8.435, 9.07], [11.269, 8.763, 2.764], [0.259, 0.329, 8.464], [5.81, 5.162, 13.49], [4.913, 8.419, 13.722], [11.363, 13.272, 1.62], [1.151, 6.295, 13.914], [6.371, 2.416, 13.051], [1.987, 14.084, 12.133], [7.742, 8.012, 4.992], [11.79, 6.432, 6.204], [10.316, 5.836, 8.47], [11.939, 7.666, 12.576], [7.141, 0.894, 5.163], [7.311, 1.513, 9.11], [8.393, 11.326, 3.962], [11.866, 13.61, 11.423], [4.609, 11.114, 4.882], [0.772, 6.053, 3.69], [4.175, 11.058, 0.557], [9.673, 3.283, 4.347], [10.656, 10.658, 6.547], [3.6, 9.571, 10.788], [4.245, 3.814, 7.932], [2.863, 11.599, 8.915], [9.433, 0.57, 12.141], [3.999, 1.676, 0.141], [1.13, 8.361, 10.519], [3.494, 0.722, 6.144], [7.467, 11.377, 10.258], [4.801, 2.463, 2.683], [11.362, 10.919, 10.898], [9.095, 3.116, 1.621], [7.272, 13.98, 1.427], [1.436, 4.006, 5.459], [0.487, 8.582, 1.436], [13.039, 3.049, 6.462], [10.48, 2.494, 7.999], [10.63, 13.905, 7.335], [9.74, 4.565, 12.383], [0.784, 2.502, 1.49], [0.174, 13.862, 4.245]]}}, "structure_relaxed_by_dft": {"cubic_cell_side_angstrom": 14.169, "positions_angstrom": {"As": [[11.42, 10.26, 13.309], [5.543, 7.652, 7.935], [2.003, 4.601, 1.479], [9.281, 6.921, 13.74], [11.108, 2.281, 0.936], [0.896, 12.698, 10.132], [5.084, 14.056, 9.588], [1.274, 13.26, 6.388], [4.676, 5.738, 9.211], [12.692, 3.139, 2.627], [6.996, 6.266, 6.449], [9.548, 13.815, 3.389], [11.9, 4.167, 13.612], [12.42, 1.475, 4.491]], "Ge": [[8.099, 0.012, 7.466], [6.655, 11.221, 2.05], [9.34, 13.363, 14.127], [10.223, 8.536, 5.245]], "Te": [[6.819, 8.404, 1.761], [7.543, 7.68, 11.003], [0.371, 4.226, 10.301], [4.992, 5.149, 5.142], [3.42, 1.817, 10.233], [12.945, 11.183, 3.533], [0.749, 12.604, 0.324], [0.586, 9.916, 5.222], [1.545, 6.513, 7.99], [2.838, 9.475, 2.67], [7.171, 5.156, 9.962], [13.363, 10.102, 7.683], [4.094, 13.339, 3.79], [12.575, 2.663, 11.517], [0.053, 10.163, 13.481], [3.273, 8.185, 6.66], [2.535, 4.353, 11.99], [7.12, 11.78, 7.644], [10.367, 6.021, 1.898], [5.827, 5.308, 2.052], [8.32, 11.055, 13.624], [5.554, 12.766, 11.854], [9.22, 8.669, 8.901], [11.29, 8.982, 2.858], [0.225, 0.43, 8.388], [5.531, 5.186, 13.448], [5.374, 8.592, 13.546], [11.443, 13.133, 1.496], [0.882, 6.078, 13.763], [6.328, 2.444, 13.045], [2.062, 0.052, 12.015], [7.578, 8.346, 4.948], [11.397, 6.328, 6.018], [11.096, 6.64, 8.805], [11.432, 7.769, 12.501], [7.419, 1.295, 5.245], [7.192, 1.426, 9.469], [8.493, 11.515, 4.03], [12.308, 13.521, 11.688], [4.817, 10.693, 4.336], [0.995, 5.904, 3.518], [3.531, 10.579, 0.262], [9.344, 3.35, 5.448], [10.861, 10.655, 6.739], [3.276, 9.531, 10.603], [4.836, 3.69, 7.498], [2.827, 11.546, 8.776], [9.831, 0.548, 11.954], [4.194, 1.518, 0.331], [1.004, 8.094, 10.328], [3.641, 0.294, 6.225], [7.695, 11.594, 10.445], [4.853, 2.667, 2.762], [11.498, 11.034, 10.808], [9.004, 3.552, 1.898], [7.757, 0.45, 1.625], [1.649, 3.932, 5.401], [14.146, 8.195, 1.402], [13.347, 3.177, 6.338], [10.199, 2.855, 8.099], [10.689, 0.153, 7.697], [9.65, 4.689, 12.403], [0.518, 2.373, 1.155], [0.421, 0.085, 4.051]]}}, "run_times": ["a learned potential's quench at 0.5 K/ps in LAMMPS, 4 melts to a run, 4 runs (400 atoms): 4,092 to 5,140 s each on 4 vCPUs (AMD EPYC, Intel Xeon).", "a learned potential's quench of 6 small cells in LAMMPS (81 atoms): 192 s on 4 vCPUs (AMD EPYC).", "r²SCAN-D3 relaxation, 6 runs (81 to 82 atoms): 263 to 586 s each on 16 vCPUs (AMD EPYC, Intel Xeon).", "r²SCAN-D3 single point, 6 runs (81 to 82 atoms): 9 to 17 s each on 16 vCPUs (AMD EPYC, Intel Xeon).", "HSE06 single point, 6 runs (81 to 82 atoms): 30 to 88 s each on 16 vCPUs (AMD EPYC, Intel Xeon)."]}